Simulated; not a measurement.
{"material": "C2/m Ga₄GeO₈(001) on I-42d AgAlTe₂(110)", "family": "junctions of semiconductors and insulators", "design": {"substrate": "AgAlTe2", "film": "Ga4GeO8", "fit": 1}, "method": "One abrupt interface between two stoichiometric slabs in vacuum, at 0 K, with the film strained to the substrate. Indices are on the axes of each space group's standard setting. Each crystal was relaxed beforehand in r²SCAN+rVV10 in VASP. The learned potential PET-MAD ranked its faces and endings, and with D3 chose the arrangement, and but for magnetic metals and some other magnets set the film's thinning and inner displacements and each slab's far face, which DFT holds as they are. r²SCAN+rVV10 in our DFT code (PAW, 480 eV, dipole correction) relaxed up to 6 Å on each side of the interface, and the same atoms of each slab alone, for up to three pairs of endings. The values are those of the pair with the highest work of separation less the cost of its two cuts, which is the potential's less what the bare slabs gain in DFT. Band edges are those of the unstrained bulk crystals in HSE06, plus any spin–orbit shift from r²SCAN in VASP, lined up by the atoms' potentials in each slab's middle, and followed to the interface along any field there.", "check_against_measurements": {"summary": "The valence offsets were compared with published measurements on 103 pairs, whatever face was measured, and the conduction offsets on 40, many of them derived from measured gaps. They were 0.91 and 0.93 eV off (root mean square). Half of the valence offsets were within 0.38 eV, but 19 missed by over 1 eV, and the worst by 3.9 eV. Sorted afterwards, those with a face that is said to be made neutral by a partly filled plane, or with a warning of a field, did no better than predicting no change, and those with a gap of over 6 eV were about 1.2 eV off. The work and the dipole are unchecked. About a fifth of the library was added after this comparison: most of its magnets, ordered alloys and semimetals, every crystal of over 24 atoms, and those with Pr, Nd or a noble gas.", "properties": {"valence offset": {"bar": "missed, with a mean error in a change of 0.92 eV, against a bar of 0.35 and 1.76 for predicting no change", "least_change_taken_as_resolved": "0.95 eV"}, "conduction offset": {"bar": "missed, with a mean error in a change of 0.70 eV, against a bar of 0.35 and 1.42 for predicting no change", "least_change_taken_as_resolved": "0.95 eV"}}}, "known_limit": "Our DFT code often warns that a k-mesh, which is shifted off Γ, lacks the crystal's symmetry. For 107 bulk crystals with that warning, the HSE06 gaps were within 0.1 eV of VASP's. Its effect on the slabs is untested.", "warnings": ["Nothing tests how far the two crystals would react in time, or whether this interface could be grown. Other faces, endings or oxygen contents can give very different values."], "caution": "Some of these results are doubtful; see the notes after them.", "substrate": {"formula": "AgAlTe2", "space_group": "I-42d", "lattice_lengths_A": [6.338, 6.338, 12.03], "face": "(110)", "cells_in_the_ending": 1, "outer_planes_before_relaxing": "AgAlTe₂, AgAlTe₂ at 2.3 Å", "on_the_relaxed_bare_face": "each element's outermost atom lies at a depth of 0.0 Å for Te, 1.3 Å for Al and 1.3 Å for Ag", "hse06_gap_eV": 1.96, "r2scan_rvv10_gap_without_spin_orbit_coupling_eV": 1.71, "spin_orbit_coupling_included": true, "bare_ionisation_energy_eV": 5.51, "bare_electron_affinity_eV": 3.55}, "film": {"formula": "Ga4GeO8", "space_group": "C2/m", "lattice_lengths_A": [12.183, 3.007, 9.402], "face": "(001)", "cells_in_the_ending": 1, "outer_planes_before_relaxing": "O, Ga at 0.8 Å, GaO at 1.3 Å, O at 1.9 Å", "on_the_relaxed_bare_face": "each element's outermost atom lies at a depth of 0.0 Å for O, 0.9 Å for Ga and 3.5 Å for Ge", "note": "The lattice lengths are the unstrained crystal's, and the bare levels the strained film's.", "hse06_gap_eV": 4.25, "r2scan_rvv10_gap_without_spin_orbit_coupling_eV": 3.02, "spin_orbit_coupling_included": true, "bare_ionisation_energy_eV": 9.22, "bare_electron_affinity_eV": 4.97}, "fit": "3 cells of Ga₄GeO₈(001) on 1 of AgAlTe₂(110), with [130] along [1-11], in 53.9 Å² and 153 atoms; the film is strained by −0.7% and −1.3% in the plane and +0.8% along its normal", "values": {"valence_offset_eV": -3.08, "conduction_offset_eV": -0.79, "work_of_separation_J_per_m2": 1.22, "shortest_distance_across_A": 1.78, "interface_dipole_eV": 0.63, "alignment": "staggered (type II), with the lower conduction edge in Ga₄GeO₈ and the higher valence edge in AgAlTe₂"}, "standard_errors": {}, "definitions": {"valence_offset_eV": "The film's valence edge less the substrate's.", "conduction_offset_eV": "The film's conduction edge less the substrate's.", "work_of_separation_J_per_m2": "The energy to part the interface into two relaxed slabs, with the film still strained.", "shortest_distance_across_A": "The shortest distance between an atom of the substrate and one of the film.", "interface_dipole_eV": "How far joining raises the film's levels against the substrate's, from where a common vacuum level puts them."}, "search": ["the learned potential PET-MAD, with D3's dispersion, relaxed 32 placings, and has a work of separation of 1.16 J/m² for this one", "AgAlTe₂ ends, before relaxing and in one cell of its face, in AgAlTe₂, AgAlTe₂ at 2.3 Å", "Ga₄GeO₈ ends, before relaxing and in one cell of its face, in O, Ga at 0.8 Å, GaO at 1.3 Å, O at 1.9 Å"], "other_endings": [], "bonding": "shortest distance across 1.78 Å (O–Al, the film's atom first); contacts within 1.17 times their covalent radii and 0.7 Å of both atoms' shortest: O–Al 5.6 per nm² at 1.78–2.02 Å, O–Ag 1.9 per nm² at 2.36 Å, Ga–Te 5.6 per nm² at 2.61–2.71 Å", "structure": {"cell_A": [[7.501, 0.0, 0.0], [-2.146, 7.187, 0.0], [0.0, 0.0, 56.0]], "symbols": "Te Ag Al Te Te Ag Al Te Te Ag Al Te Te Ag Al Te Te Ag Al Te Te Ag Al Te Te Ag Al Te Te Ag Al Te Te Ag Al Te O Ga O Ga O O Ge O O Ga O Ga O O Ga O Ga O O Ge O O Ga O Ga O O Ga O Ga O O Ge O O Ga O Ga O O Ga O Ga O O Ge O O Ga O Ga O O Ga O Ga O O Ge O O Ga O Ga O O Ga O Ga O O Ge O O Ga O Ga O O Ga O Ga O O Ge O O Ga O Ga O O Ga O Ga O O Ge O O Ga O Ga O O Ga O Ga O O Ge O O Ga O Ga O", "substrate_atoms": 36, "positions_from_the_learned_potential_A": [[0.2, 2.84, 6.8], [7.16, 0.5, 8.07], [2.14, 3.8, 8.06], [2.62, 6.29, 7.45], [3.98, 2.7, 9.54], [-0.66, 3.46, 9.35], [3.73, 0.08, 9.62], [-0.85, 6.29, 9.77], [2.86, 6.36, 11.76], [2.68, 3.59, 11.85], [0.0, 0.0, 11.85], [0.08, 2.62, 11.94], [-0.99, 6.22, 14.0], [3.75, -0.0, 14.09], [-1.07, 3.59, 14.09], [3.94, 2.77, 14.18], [0.19, 2.77, 16.24], [0.0, 0.0, 16.33], [2.68, 3.59, 16.33], [2.76, 6.22, 16.42], [3.83, 2.62, 18.48], [-1.07, 3.59, 18.57], [3.75, -0.0, 18.57], [-0.89, 6.36, 18.66], [2.84, 6.38, 20.72], [2.67, 3.61, 20.86], [5.34, 7.18, 20.8], [0.09, 2.6, 20.9], [-0.95, 6.17, 22.86], [3.7, 0.19, 23.0], [6.42, 3.55, 23.06], [3.93, 2.9, 23.3], [0.4, 2.72, 25.04], [5.26, 7.17, 25.07], [3.75, 3.42, 25.92], [2.63, 6.12, 25.21], [4.96, 4.35, 49.2], [3.79, 5.23, 48.16], [2.27, 6.36, 48.49], [4.41, 1.04, 48.27], [4.8, 6.34, 47.1], [5.71, 3.8, 46.41], [5.79, 5.61, 45.66], [4.05, 5.03, 45.07], [-1.1, 5.15, 43.97], [3.35, 5.54, 43.48], [5.58, 0.16, 43.31], [5.87, 3.68, 42.86], [4.34, 4.83, 42.07], [1.22, 7.14, 41.5], [5.41, 5.89, 40.72], [3.91, 7.03, 40.26], [2.21, 6.44, 40.08], [4.88, 4.42, 39.6], [1.55, 6.92, 38.43], [5.46, 4.0, 37.91], [5.45, 5.86, 37.38], [4.26, 1.16, 36.22], [4.78, 6.34, 35.73], [3.08, 5.74, 35.56], [1.58, 6.88, 35.1], [5.77, 5.62, 34.31], [4.79, 0.75, 33.75], [5.05, 4.3, 32.96], [3.56, 5.44, 32.51], [5.78, 0.05, 32.33], [-1.17, 5.21, 31.85], [5.12, 0.52, 30.65], [5.1, 2.4, 30.17], [5.08, 4.27, 29.65], [1.64, 6.8, 28.46], [4.34, 4.88, 28.09], [4.32, 6.68, 28.08], [4.96, 0.57, 27.37], [5.23, 4.07, 26.65], [-0.75, 6.75, 49.2], [0.22, 0.44, 48.16], [6.2, 1.57, 48.49], [6.19, 3.44, 48.27], [1.23, 1.55, 47.1], [-0.01, 6.2, 46.41], [2.22, 0.82, 45.66], [0.48, 0.24, 45.07], [2.83, 0.36, 43.97], [-0.22, 0.75, 43.48], [-0.14, 2.55, 43.31], [0.15, 6.08, 42.86], [0.77, 0.03, 42.07], [5.15, 2.35, 41.5], [1.84, 1.1, 40.72], [0.34, 2.24, 40.26], [6.14, 1.65, 40.08], [-0.84, 6.82, 39.6], [5.48, 2.13, 38.43], [-0.25, 6.39, 37.91], [1.88, 1.07, 37.38], [6.04, 3.55, 36.22], [1.21, 1.55, 35.73], [7.01, 0.95, 35.56], [5.51, 2.08, 35.1], [2.2, 0.83, 34.31], [-0.92, 3.15, 33.75], [-0.66, 6.69, 32.96], [-0.01, 0.64, 32.51], [0.07, 2.45, 32.33], [2.76, 0.42, 31.86], [-0.58, 2.93, 30.64], [-0.61, 4.81, 30.17], [-0.66, 6.68, 29.71], [5.64, 1.99, 28.41], [0.69, 0.08, 28.13], [0.78, 1.89, 28.09], [-0.72, 3.05, 27.37], [-0.62, 6.59, 26.67], [3.18, 1.95, 49.2], [2.01, 2.83, 48.16], [0.49, 3.96, 48.49], [0.48, 5.84, 48.27], [3.01, 3.94, 47.1], [3.92, 1.41, 46.41], [4.0, 3.21, 45.66], [2.26, 2.64, 45.07], [4.61, 2.76, 43.97], [1.57, 3.14, 43.48], [1.65, 4.95, 43.31], [4.08, 1.29, 42.86], [2.56, 2.43, 42.07], [-0.57, 4.75, 41.5], [3.62, 3.5, 40.72], [2.13, 4.64, 40.26], [0.42, 4.04, 40.08], [3.09, 2.03, 39.6], [-0.24, 4.52, 38.43], [3.68, 1.6, 37.91], [3.66, 3.47, 37.38], [0.33, 5.95, 36.22], [3.0, 3.94, 35.73], [1.29, 3.35, 35.56], [-0.2, 4.48, 35.1], [3.99, 3.23, 34.31], [0.86, 5.55, 33.75], [3.27, 1.9, 32.96], [1.77, 3.04, 32.51], [1.85, 4.84, 32.33], [4.55, 2.82, 31.85], [1.21, 5.31, 30.65], [3.29, 0.01, 30.19], [3.29, 1.9, 29.69], [-0.02, 4.44, 28.39], [2.51, 2.35, 28.1], [2.74, 4.09, 27.5], [0.84, 5.64, 27.2], [3.57, 1.79, 26.65]], "relaxed_positions_A": [[0.2, 2.84, 6.8], [7.16, 0.5, 8.07], [2.14, 3.8, 8.06], [2.62, 6.29, 7.45], [3.98, 2.7, 9.54], [-0.66, 3.46, 9.35], [3.73, 0.08, 9.62], [-0.85, 6.29, 9.77], [2.86, 6.36, 11.76], [2.68, 3.59, 11.85], [0.0, 0.0, 11.85], [0.08, 2.62, 11.94], [-0.99, 6.22, 14.0], [3.75, 0.0, 14.09], [-1.07, 3.59, 14.09], [3.94, 2.77, 14.18], [0.19, 2.77, 16.24], [0.0, 0.0, 16.33], [2.68, 3.59, 16.33], [2.76, 6.22, 16.42], [3.83, 2.62, 18.48], [-1.07, 3.59, 18.57], [3.75, 0.0, 18.57], [-0.89, 6.36, 18.66], [2.85, 6.35, 20.71], [2.68, 3.57, 20.85], [5.34, 7.18, 20.79], [0.08, 2.6, 20.92], [-0.94, 6.16, 22.85], [3.74, 0.17, 22.95], [6.38, 3.54, 23.05], [3.9, 2.88, 23.32], [0.38, 2.72, 25.05], [5.31, 7.16, 25.05], [3.74, 3.44, 25.92], [2.63, 6.16, 25.22], [4.96, 4.36, 49.2], [3.79, 5.23, 48.16], [2.27, 6.37, 48.49], [4.41, 1.05, 48.27], [4.8, 6.35, 47.1], [5.71, 3.81, 46.41], [5.79, 5.61, 45.66], [4.05, 5.04, 45.07], [-1.1, 5.16, 43.97], [3.35, 5.55, 43.48], [5.58, 0.16, 43.31], [5.87, 3.69, 42.86], [4.34, 4.83, 42.07], [1.22, 7.15, 41.5], [5.41, 5.9, 40.72], [3.91, 7.04, 40.26], [2.21, 6.45, 40.08], [4.88, 4.43, 39.6], [1.55, 6.92, 38.43], [5.46, 4.0, 37.91], [5.45, 5.87, 37.38], [4.26, 1.16, 36.22], [4.78, 6.34, 35.73], [3.08, 5.75, 35.56], [1.58, 6.88, 35.1], [5.77, 5.63, 34.31], [4.79, 0.76, 33.75], [5.05, 4.3, 32.96], [3.56, 5.44, 32.51], [5.78, 0.06, 32.33], [-1.18, 5.22, 31.86], [5.11, 0.54, 30.68], [5.1, 2.41, 30.17], [5.07, 4.29, 29.67], [1.65, 6.8, 28.48], [4.32, 4.9, 28.11], [4.32, 6.7, 28.1], [4.96, 0.59, 27.38], [5.22, 4.08, 26.69], [-0.75, 6.75, 49.2], [0.22, 0.44, 48.16], [6.2, 1.57, 48.49], [6.19, 3.45, 48.27], [1.23, 1.55, 47.1], [-0.01, 6.2, 46.41], [2.22, 0.82, 45.66], [0.48, 0.25, 45.07], [2.83, 0.37, 43.97], [-0.22, 0.76, 43.48], [-0.14, 2.56, 43.31], [0.15, 6.09, 42.86], [0.77, 0.04, 42.07], [5.15, 2.36, 41.5], [1.84, 1.11, 40.72], [0.34, 2.25, 40.26], [6.14, 1.66, 40.08], [-0.84, 6.82, 39.6], [5.48, 2.13, 38.43], [-0.25, 6.4, 37.91], [1.88, 1.08, 37.38], [6.04, 3.56, 36.22], [1.21, 1.55, 35.73], [7.01, 0.96, 35.56], [5.51, 2.09, 35.1], [2.2, 0.84, 34.31], [-0.92, 3.16, 33.75], [-0.66, 6.7, 32.96], [-0.01, 0.65, 32.51], [0.07, 2.45, 32.33], [2.74, 0.44, 31.87], [-0.6, 2.94, 30.67], [-0.62, 4.83, 30.16], [-0.67, 6.69, 29.72], [5.64, 2.0, 28.44], [0.7, 0.08, 28.12], [0.78, 1.89, 28.11], [-0.73, 3.07, 27.38], [-0.6, 6.56, 26.69], [3.18, 1.96, 49.2], [2.0, 2.84, 48.16], [0.49, 3.97, 48.49], [0.48, 5.84, 48.27], [3.01, 3.95, 47.1], [3.92, 1.41, 46.41], [4.0, 3.22, 45.66], [2.26, 2.64, 45.07], [4.61, 2.76, 43.97], [1.57, 3.15, 43.48], [1.65, 4.95, 43.31], [4.08, 1.29, 42.86], [2.55, 2.44, 42.07], [-0.57, 4.76, 41.5], [3.62, 3.5, 40.72], [2.13, 4.64, 40.26], [0.42, 4.05, 40.08], [3.09, 2.03, 39.6], [-0.24, 4.53, 38.43], [3.68, 1.61, 37.91], [3.66, 3.47, 37.38], [0.33, 5.96, 36.22], [3.0, 3.95, 35.73], [1.29, 3.35, 35.56], [-0.2, 4.49, 35.1], [3.98, 3.23, 34.31], [0.86, 5.55, 33.75], [3.27, 1.91, 32.96], [1.77, 3.05, 32.51], [1.85, 4.85, 32.33], [4.53, 2.83, 31.86], [1.2, 5.33, 30.67], [3.28, 0.02, 30.19], [3.29, 1.91, 29.71], [-0.02, 4.44, 28.43], [2.5, 2.37, 28.11], [2.72, 4.12, 27.53], [0.87, 5.62, 27.21], [3.58, 1.82, 26.68]], "largest_force_eV_per_A": 0.05}, "notes_on_the_results": {"warnings": ["The joined cell has rearranged, moving an atom of Al in AgAlTe₂ by 1.2 Å, and another search could end elsewhere."]}, "run_times": ["structure search with the learned potential PET-MAD and D3 (153 atoms): 865 s on 16 vCPUs (AMD EPYC).", "r²SCAN+rVV10 potentials and edges of a bulk crystal in our DFT code, 2 runs (8 to 13 atoms): 5 to 10 s each on 16 vCPUs (AMD EPYC, Intel Xeon).", "HSE06 band edges of a bulk crystal in our DFT code, 2 runs (8 to 13 atoms): 13 to 17 s each on 16 vCPUs (AMD EPYC, Intel Xeon).", "r²SCAN+rVV10 relaxation of a slab in our DFT code, 3 runs (36 to 153 atoms): 78 to 330 s each on 16 vCPUs (AMD EPYC, Intel Xeon).", "r²SCAN+rVV10 single point of a slab in our DFT code, 3 runs (36 to 153 atoms): 24 to 303 s each on 16 vCPUs (AMD EPYC)."]}